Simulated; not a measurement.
{"formula": "KRaYB6O12", "space_group": "R3", "property": "effective masses", "method": {"name": "r²SCAN without spin–orbit coupling or phonons, as the bare bands' conductivity masses, averaged over each edge's carriers at 300 K", "program": "The DFT code and BoltzTraP2 26.3.1"}, "notes": ["A carrier's mass is the harmonic mean over directions.", "The distance to the next band is the least at one k-point, among the states within 0.1 eV of the edge.", "Spin–orbit coupling on its heavy atoms can change the masses markedly.", "Coordinates of k are in the reciprocal axes of the conventional cell.", "The remaining notes are on the crystal's structure and ground state.", "Nearly all the compounds of Ra from which the hull is built are copies of like elements' compounds, so a missing competing phase is likelier than usual.", "The gap in r²SCAN is typically 20 to 30% too narrow, by our tests."], "caution": "Some of these results are doubtful; see the notes after them.", "values": {"electron_mass_mₑ": 0.54, "electron_masses_by_direction_mₑ": {"in the ab plane": 0.63, "along c": 0.41}, "electron_density_of_states_mass_mₑ": 0.54, "effective_density_of_conduction_states_at_300_K_per_cm3": 9.9e+18, "conduction_bottom_at": "Γ", "distance_to_the_next_conduction_band_eV": 1.19, "hole_mass_mₑ": 9.6, "hole_masses_by_direction_mₑ": {"in the ab plane": 7.0, "along c": 37}, "hole_density_of_states_mass_mₑ": 16, "effective_density_of_valence_states_at_300_K_per_cm3": 1.7e+21, "valence_top_at": "near k = (0.51, −0.42, 0.48)", "distance_to_the_next_valence_band_eV": 0.12}, "structure": {"cell": {"a": 7.263, "c": 17.631}, "sites": [["K", "3a", 0, 0, 0.0004], ["Ra", "3a", 0, 0, 0.4252], ["Y", "3a", 0, 0, 0.212], ["B", "9b", 0.049, 0.2156, 0.7993], ["B", "9b", 0.1708, 0.7211, 0.2959], ["O", "9b", 0.0179, 0.7705, 0.2949], ["O", "9b", 0.053, 0.2106, 0.6293], ["O", "9b", 0.0889, 0.4144, 0.8015], ["O", "9b", 0.1715, 0.7137, 0.4648]], "relaxed_in": "r²SCAN", "starting_structure": "a guess, made by putting other elements into another crystal's structure, with its cell estimated from like compounds, by learned potentials and a fit to DFT's volumes"}, "ground_state": {"method": "r²SCAN", "program": "dft", "energy_above_hull_meV_per_atom": 9, "magnetic_order": "none"}, "notes_on_the_results": {"on_the_method": {"known_error": "We have no test on bands as narrow as its holes', whose masses depend strongly on the functional, and whose real carriers often hop as small polarons, while in our tests the electrons' masses of 12 semiconductors were 8% off HSE06's."}}, "run_times": {"this_property": ["r²SCAN single point with band energies, 6 runs (21 atoms, 50 k-points): from 15 s (bands at 40 k-points) to 1.7 min (bands at 320 k-points) on 16 vCPUs (Intel Xeon), summing to 5.8 min.", "r²SCAN single point with band energies (21 atoms, 50 k-points, bands at 1 k-point): 32 s on 4 vCPUs (Intel Xeon).", "BoltzTraP2, band interpolation and Boltzmann transport (21 atoms, 5 bands, 429 irreducible k-points): 14 s on 4 vCPUs (Intel Xeon).", "Together these used 96 vCPU-minutes."]}}